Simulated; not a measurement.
{"series": "The size of Bi on a site of Hf in crystals with a gap, at the charge +1", "what_changes": "the host", "about": "These values are gathered from the members' own records, and the series may have further members that aren't given here. A pair of members is compared in the methods that have both. The methods disagree on it if two put it in opposite orders, each by more than any stated margin, and it's otherwise too close to tell if one is within that margin. Signs are counted likewise. A percentage is null where the mean size is within the margin. Agreement between methods doesn't show that they're right.", "quantities": [{"quantity": "the relaxation volume with the Fermi level tied to the conduction band's edge, in Å³", "methods_and_checks": ["Plane-wave PAW DFT, from supercells' stresses, with each method on its own lattice. Against measurements, and as a share of their mean size, HSE06 missed the volumes of 12 dopants in Si, Ge, GaAs and diamond by 20% on average, the pressure shifts of 16 levels in Si, Ge, GaAs and InP by 19%, and the traceless dipoles of 6 defects in Si and diamond by 26%, with every clear sign right. Most of those levels' shifts are largely the band's own. No other host was checked, and so no oxide or nitride."], "members": [{"member": "monoclinic HfO2", "HSE06": 2.9, "DD-r²SCAN": 2.9, "r²SCAN": 3.7}, {"member": "zircon-type HfSiO4", "HSE06": 5.5, "DD-r²SCAN": 4.6, "r²SCAN": 6.7}], "agreement": {"margin": 0.7, "all methods": {"on_each_member's_sign": {"agree": 2, "disagree": 0}, "on_each_pair's_order": {"agree": 1, "disagree": 0}}, "DD-r²SCAN against HSE06": {"on_each_member's_sign": {"agree": 2, "disagree": 0}, "on_each_pair's_order": {"agree": 1, "disagree": 0}, "mean_difference": -0.45, "mean_absolute_difference_as_percent_of_the_mean_size": 10.7, "mean_absolute_difference_in_changes_between_members_as_percent_of_their_mean_size": 34.6}, "r²SCAN against HSE06": {"on_each_member's_sign": {"agree": 2, "disagree": 0}, "on_each_pair's_order": {"agree": 1, "disagree": 0}, "mean_difference": 1.0, "mean_absolute_difference_as_percent_of_the_mean_size": 23.8, "mean_absolute_difference_in_changes_between_members_as_percent_of_their_mean_size": 15.4}}}]}